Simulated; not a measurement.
{"property": "local vibrational modes of a defect", "host": "monoclinic HfO₂", "formula": "HfO2", "defect": "Lu on a site of Hf paired with S on a site of O", "symbol": "Lu_Hf–S_O", "charge": "+3", "space_group_of_the_host": "P2_1/c", "series": ["Local modes of S on a site of O paired with another defect, in monoclinic HfO₂", "Local modes of Lu_Hf–S_O in monoclinic HfO₂, by charge", "Local modes of Lu_Hf–S_O(+3) across hosts"], "method": "Every value is calculated by DFT, and not measured, in the plane-wave PAW program VASP 6.6.1, and is in the meta-GGA r²SCAN unless it's under another method's name. The cell has 96 sites, on the lattice of r²SCAN in our DFT code, with one mean-value k-point, a cutoff of 500 eV and the PAW files Hf_sv_GW, Lu, O_GW_new and S_GW. Its charge has a uniform background, and its forces no correction for that. Each run began with a rough one in PBEsol, from neutral atoms, whose mismatch in charge can set off a BRMIX warning there. The form and spin that it starts from were the lowest at this charge in HSE06, in a search of many sites, shapes and spins in our DFT code, on an earlier build, in which this charge is stable for some Fermi levels. That leaves out states whose carrier spreads into the host's bands. Such a search misses a lower form in about 4% of cases. r²SCAN relaxed that start, and moved the light atom (S#1) by ±0.02 Å along three axes. The other force constants began as the perfect supercell's in r²SCAN, with guessed springs for new bonds. Those that a local mode needs were then calculated, by further moves along it, until at least 95% of it lay along calculated moves. That analysis is by our own code. To compare methods, the screened hybrid HSE06 and the GGAs PBEsol and RPBE were each set to relax the defect in that cell, and to move it there along the highest of those modes, up to three (only the highest of a degenerate set), allowing for a small change in their shape. All keep that one lattice. Each method's own would change its values. There is no dispersion term, spin–orbit coupling, temperature or zero-point expansion of the lattice.", "lab_check": "For modes of heavier atoms, r²SCAN passed a check against 45 measured lines in semiconductors, with none in an oxide. It found no mode for one. Its harmonic values of the rest were 2.0% off on average and 9% at worst, and its changes between defects in one host were 8% off, with the right sign in 269 of the 270 that were over 3%. HSE06 was about 2% off, and PBEsol and RPBE 3 to 4% too low. Over both H and heavier atoms, 45 isotope shifts were 4.6% off. Most of the measured lines were read in abstracts, reviews and tables, and no mode in a gap of the host's bands was among them.", "known_error": "In 95 defects in oxides, nitrides and other crystals with wide gaps, a cell of about twice this size changed local modes by 0.5% on average and 2.6% at most, but for one that relaxed otherwise. A 2×2×2 k-mesh changed those of about 120 defects by 0.2% on average and 3% at most. Harder PAW files at 950 eV changed 115 defects' modes by 0.5% on average and 7% at most. Moving every atom changed three defects' by at most 0.2%. A mode near a band's edge can count as local in one cell and not in another, and one can be missed if it's weakly localised, above all in a gap, or if it lies mostly on a displaced neighbour. Under 1,000 cm⁻¹ HSE06's values, which come from its forces, are now and then rough. ", "definitions": "A local mode here lies outside the perfect crystal's phonon bands (over 1% above their top, or in a gap and 2.5% clear of them), and has at least 30% of its kinetic energy on the light atoms and their neighbours. The defect's other atoms may have modes of their own, which are given apart, and only where they were calculated and lie over 2% above the bands. The point group is that of the atoms within about 3 Å of the defect, to 0.05 Å. Modes that it makes degenerate are given as one, at their mean, since the cell's shape and its k-points can split them, and can lower the point group too. Wavenumbers are harmonic unless they're called anharmonic, and are for each element's commonest isotope. Whether a mode shows in infrared absorption or Raman scattering isn't calculated. A light atom's force constants and own wavenumbers are with every other atom held, along its three principal axes, and aren't lines of a spectrum. Its quartiles are those of the wavenumbers among which its kinetic energy along that axis is shared once all atoms move. Inside the host's bands these are rough, since they rest mostly on the perfect crystal's force constants, and are no sharp lines. A small v is a vacancy.", "notes": ["In the run with a net spin of 2 μB the energy stopped changing before the density was self-consistent, so that energy is rough."], "structure_in_r²SCAN": {"shape": "One Lu lies on a 7-fold site of Hf, with 6 O at 2.08 to 2.34 Å and 1 S at 2.78 Å. One S lies between the sites, with 2 O at 1.58 to 1.60 Å, 3 Hf at 2.45 to 3.09 Å and 1 Lu at 2.78 Å. A 3-fold site of O is empty, 2.29 Å from the Lu and 1.00 Å from the S. Those two atoms are 2.78 Å apart. Of the host's other atoms, these have drawn apart: Hf–O from 2.14 to 3.02 Å.", "point_group": "C1", "atoms_Å": {"S#1": "0.000 0.000 0.000", "O#2": "-0.020 -0.230 -1.558", "O#3": "0.175 -1.383 0.796", "Hf#4": "-2.109 -0.715 1.013", "Hf#5": "1.500 2.056 0.512", "Lu#6": "-1.337 1.696 -1.745", "Hf#7": "1.894 -1.177 -2.140"}, "largest_force_left_eV/Å": 0.008}, "electrons_in_r²SCAN": {"net_spin_μB": 0, "least_gap_within_one_spin_at_the_k_point_eV": 3.54, "energies_of_other_net_spins_above_it_unrelaxed_eV": {"2 μB": 3.04}}, "top_of_the_host's_phonon_bands_in_r²SCAN": "820 cm⁻¹, from the force constants of a perfect cell of 144 sites. Those lack the long-range field of the longest longitudinal optical waves, which may lie higher, or in a gap. Without that field a gap among the optical bands can also close, and a mode in it then isn't listed.", "local_modes": [{"r²SCAN_wavenumber_cm⁻¹": 892, "degeneracy": 1, "lies": "9% above the host's phonon bands", "motion": "It mainly stretches O#2–S#1.", "shares_of_its_kinetic_energy": {"O#2": 0.57, "S#1": 0.36}, "moves_for_a_longest_of_1": {"S#1": "-0.02 0.02 0.56", "O#2": "0.07 -0.26 -0.96", "O#3": "-0.03 0.12 -0.10"}, "changes_of_bonds_with_those_moves": {"S#1–O#2": 1.55, "S#1–O#3": -0.41, "S#1–Hf#4": -0.25, "S#1–Hf#5": -0.12, "S#1–Lu#6": 0.33, "S#1–Hf#7": 0.42}, "isotopes_in_r²SCAN": [{"change": "³⁴S in place of ³²S at S#1", "wavenumber_cm⁻¹": 882, "shift_cm⁻¹": -9.4}, {"change": "¹⁸O in place of ¹⁶O at O#2", "wavenumber_cm⁻¹": 866, "shift_cm⁻¹": -25.9}], "by_method_cm⁻¹": {"r²SCAN": 892, "HSE06": 933, "PBEsol": 870, "RPBE": 864}, "methods'_range_as_%_of_their_mean": 7.8}, {"r²SCAN_wavenumber_cm⁻¹": 850, "degeneracy": 1, "lies": "4% above the host's phonon bands, but so near them that the longest longitudinal optical waves, which the cell lacks, may reach it", "motion": "It mainly stretches O#3–S#1.", "shares_of_its_kinetic_energy": {"O#3": 0.59, "S#1": 0.28, "O#2": 0.04}, "moves_for_a_longest_of_1": {"S#1": "-0.08 0.47 -0.09", "O#2": "0.06 -0.13 -0.22", "O#3": "0.23 -0.92 0.33"}, "changes_of_bonds_with_those_moves": {"S#1–O#2": 0.21, "S#1–O#3": 1.44, "S#1–Hf#4": 0.1, "S#1–Hf#5": -0.32, "S#1–Lu#6": -0.39, "S#1–Hf#7": 0.16}, "isotopes_in_r²SCAN": [{"change": "³⁴S in place of ³²S at S#1", "wavenumber_cm⁻¹": 843, "shift_cm⁻¹": -7.0}, {"change": "¹⁸O in place of ¹⁶O at O#3", "no_value": "It then mixes with other modes, or no longer counts as local."}], "by_method_cm⁻¹": {"r²SCAN": 850, "HSE06": 893, "PBEsol": 819, "RPBE": 826}, "methods'_range_as_%_of_their_mean": 8.7}], "light_atoms_in_r²SCAN": [{"atom": "S#1", "neighbours_Å": {"O#2": 1.575, "O#3": 1.605, "Hf#4": 2.447, "Hf#5": 2.596, "Lu#6": 2.777, "Hf#7": 3.091}, "principal_axes": [{"axis": "-0.04 -0.32 0.95", "force_constant_eV/Å²": 41.9, "own_wavenumber_cm⁻¹": 597, "quartiles_cm⁻¹": [230, 350, 890]}, {"axis": "-0.21 0.93 0.30", "force_constant_eV/Å²": 30.8, "own_wavenumber_cm⁻¹": 512, "quartiles_cm⁻¹": [260, 300, 850]}, {"axis": "0.98 0.18 0.11", "force_constant_eV/Å²": 21.7, "own_wavenumber_cm⁻¹": 430, "quartiles_cm⁻¹": [400, 450, 470]}]}], "bonds_by_method_Å": {"mean from S#1 to O#2 and O#3": {"r²SCAN": 1.59, "HSE06": 1.576, "PBEsol": 1.6, "RPBE": 1.605}}, "host_crystal": {"primitive_cell_Å": ["5.1136 0.0000 -0.0068", "0.0000 5.1816 0.0000", "-0.8647 0.0000 5.2237"], "supercell_matrices": {"96 sites": [[0, 0, -2], [2, 0, 1], [-1, -2, 0]]}}, "run_times": ["r²SCAN relaxation, force constants and local modes, in VASP, in the small cell (96 atoms): 4,420 s on 16 vCPUs (Intel Xeon).", "HSE06 relaxation and displacements, in VASP, in the small cell (96 atoms): 7,584 s on 32 vCPUs (Intel Xeon).", "PBEsol relaxation and displacements, in VASP, in the small cell (96 atoms): 1,116 s on 16 vCPUs (AMD EPYC).", "RPBE relaxation and displacements, in VASP, in the small cell (96 atoms): 2,546 s on 16 vCPUs (AMD EPYC).", "r²SCAN single point at another spin, in VASP, in the small cell (96 atoms): 254 s on 32 vCPUs (Intel Xeon)."]}